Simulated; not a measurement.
{"property": "nucleation of a metal on a surface: a small cluster, flat against heaped", "metal": "Pt", "atoms": 2, "substrate": "W(110), with half a layer of O in threefold hollows (2×1)", "series": ["Pt clusters on W(110), with half a layer of O in threefold hollows (2×1), by the number of atoms", "Clusters of 2 atoms on W(110), with half a layer of O in threefold hollows (2×1), by the metal", "Clusters of 2 Pt atoms, by the substrate"], "slab": "The slab was cut from the bulk crystal, with 4 atomic layers. The lowest 2 are held at the bulk's places. Its cell has 72 atoms.", "method": "Plane-wave PAW DFT, with a dipole correction, a 3×3 k-mesh and 0.15 eV of Gaussian smearing, from which the energies are extrapolated to none. r²SCAN+rVV10 (cutoff 570 eV) chose the structures. RPBE (510 eV) and PBEsol (510 eV) relaxed those again wherever they give a value, with no wider search. All are on r²SCAN+rVV10's lattice. In the DFT code each final energy had a search for lower electronic states with collinear spins, which doesn't try every magnetic order. There is no spin–orbit, zero-point or thermal term, and no vibrations were calculated. The free atom is in each method's lowest state, which needn't be the real atom's.", "search": "The learned potentials PET-MAD-S v1.6.0 and PET-OMat-S v1.0.0 (with D3) and a third one relaxed 350 random, grown and altered starts, and any that split or came within 4.3 Å of its periodic image was dropped. r²SCAN+rVV10 at 450 eV on a 2×2 k-mesh shifted off Γ began to relax 9 of their low structures, and went on with 5, of which 4 had the full settings. A potential also chose some of the relaxations' steps, but every structure here ends on DFT's own forces (at most 0.06 eV/Å, or 0.08 in the other relaxed methods).", "definitions": "A cluster is heaped if an atom sits on top of others, or stands over 1.2 Å above one and clearly further from the slab, so an upright one counts. Any other is called flat, and can be tilted, puckered or even three-dimensional. Either may be a saddle. One under which a bond of the slab has parted counts apart, as reacted. Reactions, alloying and defects weren't searched for. But for their difference, the energies are of the lower of flat and heaped, and a positive binding is a gain.", "known_errors": "This method missed our own marks against measurements. In r²SCAN+rVV10, dimers' binding on metals had a median error of 47% (0.09 eV; always guessing the measured median gives 34%), too strong in 6 of 14, with the right sign in 10 of 11 changes over 0.1 eV. Lone atoms' binding, nearly all on metals, had a median error of 26% (0.53 eV; always guessing the measured median gives 15%), too strong in 21 of 26, with the right sign in 48 of 62 changes over 0.1 eV. Whether the flat cluster of six is the lower gave the observed wetting in 50 of 59 pairs, and wrongly said 'wets' in 9 and 'does not wet' in 0, while guessing that metals alone are wetted gets 50. No nitride, silica or passivated face was among these. A search of twice the effort from another seed, on 25 random pairs of this sort, ended over 0.1 eV lower for 8 of 129 structures and as much higher for 1 (by at most 1.2 eV, or 11% of that one's binding against free atoms). It found 6 forms that the first hadn't, and missed 3. With a denser mesh (and a metal one layer thicker) or a wider sheet, the binding per atom of 12 clusters of four against free atoms moved by at most 0.09 eV (2%). Heaped less flat moved by at most 0.11 eV (10% of its mean size), but for one case whose new search missed the lowest heap, by 2.0 eV.", "doubts": ["Some of these results are doubtful; see the notes after them."], "energies_eV": {"heaped less flat, for the whole cluster (positive if flat is lower)": {"r²SCAN+rVV10": 3.2, "RPBE": 2.49, "PBEsol": 3.13}, "binding per atom, against lone adatoms": {"r²SCAN+rVV10": 0.06, "RPBE": 0.03, "PBEsol": 0.08}, "binding of the last atom, against a lone adatom": {"r²SCAN+rVV10": 0.12, "RPBE": 0.05, "PBEsol": 0.16}, "energy per atom over the bulk metal": {"r²SCAN+rVV10": 0.25, "RPBE": 0.09, "PBEsol": 0.31}, "binding per atom, against free atoms": {"r²SCAN+rVV10": 5.86, "RPBE": 4.74, "PBEsol": 6.1}}, "agreement_on_the_sign": {"heaped less flat, for the whole cluster (positive if flat is lower)": "all 3 methods agree", "binding per atom, against lone adatoms": "too close to tell, as a value is within 0.04 eV of zero"}, "reacted_over_the_lowest_intact_in_r²SCAN+rVV10_eV": -0.23, "structures_in_r²SCAN+rVV10": {"surface_cell_ang": [[10.95, 0.0], [-3.65, 10.32]], "flat": {"shape": "a line", "raised_atoms": 0, "distances_between_neighbours_ang": [2.82], "each_atom's_nearest_in_the_slab_ang": ["W 2.59, W 2.59, W 2.64, O 2.97", "W 2.55, W 2.61, W 2.61, O 2.90"], "heights_over_the_clean_slab's_highest_atom_but_H_ang": [0.89, 0.82], "largest_move_of_a_slab_atom_but_H_ang": 0.16, "bader_charge_e": -1.06, "atoms'_Hirshfeld_moments_muB": [0.0, 0.0], "moment_of_the_cell_muB": 0.0, "work_function_eV": 4.82, "binding_within_the_cluster_lifted_off_and_frozen_eV": 2.28, "binding_of_that_frozen_cluster_to_the_slab_eV": 9.45, "distance_to_its_periodic_image_ang": 8.1, "atoms_from_its_middle_ang": ["Pt 0.51 -1.32 0.03", "Pt -0.51 1.32 -0.03"], "nearest_slab_atoms_ang": ["W 0.01 2.87 -1.99", "W 0.92 0.28 -1.96", "W 1.83 -2.31 -1.96", "W -1.80 0.15 -1.98", "W -0.85 -2.43 -1.94", "O -3.28 1.07 -0.85", "O 3.35 -1.46 -0.83", "O -2.35 -1.53 -0.85", "O 2.47 1.16 -0.82", "W -2.62 2.74 -1.96", "O 1.49 3.74 -0.83"]}, "heaped": {"shape": "a line", "raised_atoms": 1, "distances_between_neighbours_ang": [2.38], "each_atom's_nearest_in_the_slab_ang": ["W 2.51, W 2.59, W 2.66, O 2.85", "O 3.76"], "heights_over_the_clean_slab's_highest_atom_but_H_ang": [0.78, 3.0], "largest_move_of_a_slab_atom_but_H_ang": 0.15, "bader_charge_e": -0.69, "atoms'_Hirshfeld_moments_muB": [0.0, 0.7], "moment_of_the_cell_muB": 0.7, "work_function_eV": 5.22, "binding_within_the_cluster_lifted_off_and_frozen_eV": 3.62, "binding_of_that_frozen_cluster_to_the_slab_eV": 4.9, "distance_to_its_periodic_image_ang": 10.5, "atoms_from_its_middle_ang": ["Pt -0.35 0.25 -1.11", "Pt 0.35 -0.25 1.11"], "nearest_slab_atoms_ang": ["W 0.24 1.72 -3.05", "W -1.55 -1.06 -2.99", "W 1.11 -0.93 -3.00", "O -3.06 -0.16 -1.88", "W -2.39 1.53 -2.98", "O 2.62 -0.05 -1.88", "O 1.74 2.58 -1.88"]}, "reacted": {"shape": "a line", "distances_between_neighbours_ang": [2.78], "each_atom's_nearest_in_the_slab_ang": ["W 2.53, W 2.57, W 2.81, W 2.85", "W 2.52, W 2.58, W 2.82"], "heights_over_the_clean_slab's_highest_atom_but_H_ang": [0.74, 0.76], "slab_bonds_parted": {"O–W": 5}, "largest_move_of_a_slab_atom_but_H_ang": 2.61, "bader_charge_e": -1.28, "atoms'_Hirshfeld_moments_muB": [0.0, 0.0], "moment_of_the_cell_muB": 0.0, "work_function_eV": 4.86, "distance_to_its_periodic_image_ang": 8.2, "atoms_from_its_middle_ang": ["Pt -0.46 1.31 -0.01", "Pt 0.46 -1.31 0.01"], "nearest_slab_atoms_ang": ["W -0.49 -2.64 -1.90", "W -1.30 -0.09 -1.95", "W 0.45 2.76 -1.93", "W 1.35 0.18 -1.89", "W -2.18 2.56 -1.86", "W 2.22 -2.46 -1.87", "O -3.62 1.66 -0.72", "O 1.91 3.52 -0.73", "O 3.70 -1.62 -0.72", "O -1.91 -3.53 -0.73", "O 2.82 0.98 -0.71"]}}, "lone_adatom": {"binding_against_the_free_atom_eV": {"r²SCAN+rVV10": 5.81, "RPBE": 4.71, "PBEsol": 6.02}, "in_r²SCAN+rVV10": {"each_atom's_nearest_in_the_slab_ang": ["W 2.53, W 2.61, W 2.62, O 2.91"], "heights_over_the_clean_slab's_highest_atom_but_H_ang": [0.8], "largest_move_of_a_slab_atom_but_H_ang": 0.12, "bader_charge_e": -0.57, "atoms'_Hirshfeld_moments_muB": [0.0], "moment_of_the_cell_muB": 0.0, "work_function_eV": 4.88}}, "free_atom's_unpaired_electrons": {"r²SCAN+rVV10": 2.0, "RPBE": 2.0, "PBEsol": 2.0}, "bulk_metal_cohesive_energy_eV": {"r²SCAN+rVV10": 6.11, "RPBE": 4.83, "PBEsol": 6.41}, "clean_slab_in_r²SCAN+rVV10": {"work_function_eV": 5.13}, "notes_on_the_results": {"doubts": ["With 2 Pt a reacted structure lies lower in r²SCAN+rVV10, so the intact ones that the energies use are only metastable.", "The program questioned the state or energy of the free atom in PBEsol (fractionally_occupied_shell)."]}, "run_times": ["relaxations with a learned potential, and not DFT, 4 runs (73 to 74 atoms): 1 to 9 s each on one shared H100.", "search for a cluster's structures on the learned potential PET-MAD-S v1.6.0, 2 runs (73 to 74 atoms): 109 to 353 s each on 8 vCPUs (AMD EPYC, Intel Xeon).", "search for a cluster's structures on the learned potential PET-OMat-S v1.0.0, 2 runs (73 to 74 atoms): 99 to 262 s each on 8 vCPUs (AMD EPYC, Intel Xeon).", "r²SCAN+rVV10 points of a first look at a cluster, in the DFT code, 2 runs (73 to 74 atoms): 12 to 15 s each on one H100.", "r²SCAN+rVV10 points of a first look at a cluster (first steps chosen on PET-MAD-S v1.6.0, corrected to them), in the DFT code, 5 runs (73 to 74 atoms): 18 to 21 s each on one H100.", "r²SCAN+rVV10 points of a first look at a cluster (first steps chosen on PET-OMat-S v1.0.0, corrected to them), in the DFT code, 5 runs (73 to 74 atoms): 16 to 20 s each on one H100.", "r²SCAN+rVV10 points that relax a cluster (first steps chosen on PET-OMat-S v1.0.0, corrected to them), in the DFT code, 4 runs (73 to 74 atoms): 16 to 49 s each on one H100.", "r²SCAN+rVV10 points that relax a cluster, with the search for lower states (first steps chosen on PET-MAD-S v1.6.0, corrected to them), in the DFT code, 2 runs (74 atoms): 60 to 118 s each on one H100.", "r²SCAN+rVV10 points that relax a cluster, with the search for lower states (first steps chosen on PET-OMat-S v1.0.0, corrected to them), in the DFT code, 3 runs (73 to 74 atoms): 57 to 62 s each on one H100.", "RPBE points that relax a cluster, with the search for lower states (first steps chosen on PET-MAD-S v1.6.0, corrected to them), in the DFT code, 2 runs (74 atoms): 32 to 43 s each on one H100.", "PBEsol points that relax a cluster, with the search for lower states (first steps chosen on PET-MAD-S v1.6.0, corrected to them), in the DFT code, 2 runs (74 atoms): 31 to 41 s each on one H100.", "r²SCAN+rVV10 single points of a cluster lifted off its slab, with the search for lower states, in the DFT code, 2 runs (2 atoms): 10 to 18 s each on one H100.", "r²SCAN+rVV10 relaxation of a clean slab (72 atoms): 1,632 s on 16 vCPUs (Intel Xeon).", "test of whether clusters break a slab's bonds, on the learned potential PET-MAD-S v1.6.0 (76 atoms): 134 s on 4 vCPUs (Intel Xeon).", "test of whether clusters break a slab's bonds, on the learned potential PET-OMat-S v1.0.0 (76 atoms): 98 s on 4 vCPUs (Intel Xeon).", "drawing of a cluster's random starts, 14 runs (73 to 78 atoms): 2 to 4 s each on 4 vCPUs (AMD EPYC, Intel Xeon).", "RPBE relaxation of a clean slab, 2 runs (72 atoms): 111 to 597 s each on 16 vCPUs (Intel Xeon).", "RPBE points that relax a cluster, with the search for lower states (first steps chosen on PET-OMat-S v1.0.0, corrected to them), in the DFT code (73 atoms): 32 s on one H100.", "PBEsol relaxation of a clean slab, 2 runs (72 atoms): 80 to 734 s each on 16 vCPUs (AMD EPYC, Intel Xeon).", "PBEsol points that relax a cluster, with the search for lower states (first steps chosen on PET-OMat-S v1.0.0, corrected to them), in the DFT code (73 atoms): 28 s on one H100.", "r²SCAN+rVV10 single point of a clean slab, with the search for lower states, in the DFT code (72 atoms): 975 s on 16 vCPUs (AMD EPYC).", "r²SCAN+rVV10 states of a free atom in the DFT code (1 atoms): 323 s on 8 vCPUs (AMD EPYC).", "r²SCAN+rVV10 relaxation of a bulk metal in the DFT code (1 atoms): 10 s on 8 vCPUs (AMD EPYC).", "RPBE single point of a clean slab, with the search for lower states, in the DFT code (72 atoms): 310 s on 16 vCPUs (AMD EPYC).", "RPBE states of a free atom in the DFT code (1 atoms): 31 s on 8 vCPUs (AMD EPYC).", "RPBE relaxation of a bulk metal in the DFT code (1 atoms): 9 s on 8 vCPUs (AMD EPYC).", "PBEsol single point of a clean slab, with the search for lower states, in the DFT code (72 atoms): 642 s on 16 vCPUs (AMD EPYC).", "PBEsol states of a free atom in the DFT code (1 atoms): 22 s on 8 vCPUs (AMD EPYC).", "PBEsol relaxation of a bulk metal in the DFT code (1 atoms): 7 s on 8 vCPUs (AMD EPYC)."]}